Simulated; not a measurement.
{"material": "Pnma NiSi(001) on P-3m1 CaMg₂Bi₂(10-11)", "family": "metals on semiconductors and insulators", "design": {"substrate": "CaMg2Bi2", "film": "NiSi", "fit": 1}, "method": "One abrupt interface between two stoichiometric slabs in vacuum, at 0 K, with the film strained to the substrate. Indices are on the axes of each space group's standard setting. Each crystal was relaxed beforehand in r²SCAN+rVV10 in VASP. The learned potential PET-MAD ranked its faces and endings, and with D3 chose the arrangement, and but for magnetic metals and some other magnets set the film's thinning and inner displacements and each slab's far face, which DFT holds as they are. r²SCAN+rVV10 in our DFT code (PAW, 480 eV, dipole correction) relaxed up to 6 Å on each side of the interface, and the same atoms of each slab alone, for up to three pairs of endings. The values are those of the pair with the highest work of separation less the cost of its two cuts, which is the potential's. Band edges are those of the unstrained bulk crystals in HSE06, plus any spin–orbit shift, lined up by the atoms' potentials in each slab's middle, and followed to the interface along any field there. The spin–orbit shifts of CaMg₂Bi₂ are HSE06's own, on that build. They're how far the whole zone's edges move, against the mean potential, when the coupling is turned on.", "check_against_measurements": {"summary": "The barriers were compared with published measurements on 249 pairs, whatever face was measured and with a pair's two barriers related by its measured gap, and were 0.45 eV off for electrons and 0.53 for holes (root mean square), with the largest misses on wide gaps. Their differences between two substrates under one metal beat predicting none, though for electrons only narrowly without the gaps of over 5 eV, but those between two metals on one substrate didn't: they were 0.44 eV off against 0.38, though 70% of those measured at 0.2 eV or more had the right sign. The works were compared with those of 62 pairs, mostly from liquid drops on ceramics or glass and then raised by 28% (the median by which the solid metals' calculated surface energies exceed their liquids' measured surface tensions), and were 0.76 J/m² too high on average, most of all on nitrides, SiC and diamond, and their differences were worse than predicting none (1.04 against 0.54 J/m²). The dipole is unchecked. Where two metals' barriers were calculated to differ by 0.65 eV or more, the measured difference was typically a third of that, so a ranking of metals is the calculation's, and may not hold in real contacts. The 25 electron barriers that were calculated at 0.6 eV or less, with 1.5 eV or more for holes, were 0.5 eV too low on average. About a fifth of the library was added after this comparison: most of its magnets, ordered alloys and semimetals, every crystal of over 24 atoms, and those with Pr, Nd or a noble gas. Eleven electron barriers with those metals, seven of them Cr's, were then 0.77 eV off, or 0.43 without Cr on BN, which was 2.2 eV too low. Three more were stopped unfinished.", "properties": {"electron barrier": {"bar": "missed, with an error in a change of substrate of 0.63 eV, against a bar of 0.40 and 1.31 for predicting no change", "least_change_taken_as_resolved": "0.65 eV"}, "hole barrier": {"bar": "missed, with an error in a change of substrate of 0.80 eV, against a bar of 0.40 and 1.71 for predicting no change", "least_change_taken_as_resolved": "0.8 eV"}}, "failed": {"a barrier's change between two metals on one substrate": "an error of 0.44 eV, against a bar of 0.40 and 0.38 for predicting no change", "work of separation": "an error in a change of 1.04 J/m², against a bar of 0.45 and 0.54 for predicting no change"}}, "known_limit": "Against measurements of liquid metals on crystals with a gap, this method's works of separation did worse than predicting no change. They are those of ideal, clean faces, and can be many times the measured ones, above all on diamond, SiC and nitrides.", "warnings": ["Nothing tests how far the two crystals would react in time, or whether this interface could be grown. Other faces, endings or oxygen contents can give very different values."], "caution": "Some of these results are doubtful; see the notes after them.", "substrate": {"formula": "CaMg2Bi2", "space_group": "P-3m1", "lattice_lengths_A": [4.734, 4.734, 7.651], "face": "(10-11)", "cells_in_the_ending": 1, "outer_planes_before_relaxing": "Mg, Bi at 0.7 Å, Ca at 1.1 Å, Bi at 1.4 Å", "on_the_relaxed_bare_face": "each element's outermost atom lies at a depth of 0.0 Å for Mg, 0.3 Å for Bi and 0.9 Å for Ca", "hse06_gap_eV": 0.5, "r2scan_rvv10_gap_without_spin_orbit_coupling_eV": 1.05, "spin_orbit_coupling_included": true, "bare_ionisation_energy_eV": 3.23, "bare_electron_affinity_eV": 2.72}, "film": {"formula": "NiSi", "space_group": "Pnma", "lattice_lengths_A": [5.109, 3.329, 5.567], "face": "(001)", "cells_in_the_ending": 1, "outer_planes_before_relaxing": "Si, Ni at 0.6 Å, Ni at 1.3 Å, Si at 1.9 Å", "on_the_relaxed_bare_face": "each element's outermost atom lies at a depth of 0.0 Å for Si and 0.6 Å for Ni", "note": "The lattice lengths are the unstrained crystal's, and the bare levels the strained film's.", "bare_work_function_eV": 4.64}, "fit": "7 cells of NiSi(001) on 3 of CaMg₂Bi₂(10-11), with [210] along [1-10-1], in 123.3 Å² and 245 atoms; the film is strained by +4.9% and −1.3% in the plane and −1.4% along its normal", "values": {"electron_barrier_eV": 0.58, "hole_barrier_eV": -0.08, "work_of_separation_J_per_m2": 1.12, "shortest_distance_across_A": 2.49, "interface_dipole_eV": 1.34}, "standard_errors": {"electron_barrier_eV": 0.08, "hole_barrier_eV": 0.08, "interface_dipole_eV": 0.08}, "definitions": {"electron_barrier_eV": "The substrate's conduction edge less the Fermi level.", "hole_barrier_eV": "The Fermi level less the substrate's valence edge.", "work_of_separation_J_per_m2": "The energy to part the interface into two relaxed slabs, with the film still strained.", "shortest_distance_across_A": "The shortest distance between an atom of the substrate and one of the film.", "interface_dipole_eV": "How far joining raises the film's levels against the substrate's, from where a common vacuum level puts them.", "standard_errors": "Rough allowances for tied endings, a field in a slab, charge in r²SCAN's bands or a semimetal's gap on the k-mesh. They aren't statistical, and leave out the method's own error."}, "search": ["the learned potential PET-MAD, with D3's dispersion, relaxed 32 placings, and has a work of separation of 1.25 J/m² for this one", "CaMg₂Bi₂ ends, before relaxing and in one cell of its face, in Mg, Bi at 0.7 Å, Ca at 1.1 Å, Bi at 1.4 Å", "NiSi ends, before relaxing and in one cell of its face, in Si, Ni at 0.6 Å, Ni at 1.3 Å, Si at 1.9 Å"], "other_endings": [], "bonding": "shortest distance across 2.49 Å (Ni–Mg, the film's atom first); contacts within 1.17 times their covalent radii and 0.7 Å of both atoms' shortest: Ni–Mg 5.7 per nm² at 2.49–3.04 Å, Si–Mg 4.1 per nm² at 2.62–2.94 Å, Si–Bi 4.1 per nm² at 2.73–2.94 Å, Ni–Bi 1.6 per nm² at 2.89–3.01 Å, Si–Ca 2.4 per nm² at 2.96–3.15 Å, Ni–Ca 3.2 per nm² at 3.00–3.49 Å", "structure": {"cell_A": [[-7.101, -8.68, 0.0], [7.101, -8.68, 0.0], [0.0, 0.0, 50.4]], "symbols": "Mg Bi Ca Bi Mg Mg Bi Ca Bi Mg Mg Bi Ca Bi Mg Mg Bi Ca Bi Mg Mg Bi Ca Bi Mg Mg Bi Ca Bi Mg Mg Bi Ca Bi Mg Mg Bi Ca Bi Mg Mg Bi Ca Bi Mg Mg Bi Ca Bi Mg Mg Bi Ca Bi Mg Mg Bi Ca Bi Mg Mg Bi Ca Bi Mg Mg Bi Ca Bi Mg Mg Bi Ca Bi Mg Mg Bi Ca Bi Mg Mg Bi Ca Bi Mg Mg Bi Ca Bi Mg Mg Bi Ca Bi Mg Mg Bi Ca Bi Mg Mg Bi Ca Bi Mg Si Ni Ni Si Si Ni Ni Si Si Ni Ni Si Si Ni Ni Si Si Ni Ni Si Si Ni Ni Si Si Ni Ni Si Si Ni Ni Si Si Ni Ni Si Si Ni Ni Si Si Ni Ni Si Si Ni Ni Si Si Ni Ni Si Si Ni Ni Si Si Ni Ni Si Si Ni Ni Si Si Ni Ni Si Si Ni Ni Si Si Ni Ni Si Si Ni Ni Si Si Ni Ni Si Si Ni Ni Si Si Ni Ni Si Si Ni Ni Si Si Ni Ni Si Si Ni Ni Si Si Ni Ni Si Si Ni Ni Si Si Ni Ni Si Si Ni Ni Si Si Ni Ni Si Si Ni Ni Si Si Ni Ni Si Si Ni Ni Si Si Ni Ni Si", "substrate_atoms": 105, "positions_from_the_learned_potential_A": [[-2.37, -6.66, 6.55], [-0.01, -5.14, 6.85], [4.73, -11.55, 7.41], [-0.0, -0.65, 7.49], [-0.0, -7.86, 8.36], [0.0, -4.83, 9.78], [-2.37, -3.29, 10.59], [0.0, -0.98, 10.84], [0.0, -7.41, 11.24], [-2.37, -5.89, 11.98], [4.73, -11.54, 13.46], [0.0, -1.34, 14.19], [0.0, -7.75, 14.53], [-2.37, -5.47, 14.86], [0.0, -3.95, 15.59], [-0.0, -0.92, 17.07], [0.0, -8.08, 17.81], [-2.37, -5.81, 18.14], [-0.0, -3.54, 18.47], [4.73, -10.69, 19.21], [-0.0, -7.67, 20.69], [-2.37, -6.15, 21.42], [0.0, -3.87, 21.75], [4.73, -10.28, 22.09], [0.0, -0.08, 22.82], [-2.37, -5.73, 24.3], [0.0, -4.21, 25.04], [4.72, -10.62, 25.3], [-2.31, -8.35, 25.72], [0.05, -6.81, 26.36], [0.02, -3.65, 27.9], [4.68, -10.85, 28.64], [-2.53, -8.51, 29.05], [-0.03, -6.34, 29.27], [-2.58, -4.9, 29.79], [2.36, -6.66, 6.55], [-2.37, -13.82, 6.85], [-4.74, -11.55, 7.41], [-2.37, -9.33, 7.49], [4.73, -7.86, 8.36], [-2.37, -13.51, 9.78], [2.37, -3.29, 10.59], [-2.37, -9.66, 10.84], [4.73, -7.41, 11.24], [2.37, -5.89, 11.98], [-4.73, -11.54, 13.46], [-2.37, -10.02, 14.19], [4.73, -7.75, 14.53], [2.37, -5.47, 14.86], [-2.37, -12.63, 15.59], [-2.37, -9.6, 17.07], [4.73, -8.08, 17.81], [2.37, -5.81, 18.14], [-2.37, -12.22, 18.47], [-4.73, -10.69, 19.21], [4.73, -7.67, 20.69], [2.37, -6.15, 21.42], [-2.37, -12.55, 21.75], [-4.73, -10.28, 22.09], [-2.37, -8.76, 22.82], [2.37, -5.73, 24.3], [-2.37, -12.89, 25.04], [-4.72, -10.62, 25.38], [2.35, -8.38, 25.74], [4.73, -6.92, 26.29], [-2.4, -12.38, 27.92], [-4.69, -10.82, 28.75], [2.34, -8.63, 29.55], [4.7, -6.41, 29.14], [2.3, -4.69, 29.89], [-0.01, -15.34, 6.55], [2.36, -13.82, 6.85], [-0.0, -11.55, 7.41], [2.36, -9.33, 7.49], [-4.74, -7.86, 8.36], [2.37, -13.51, 9.78], [-0.0, -11.97, 10.59], [2.37, -9.66, 10.84], [-4.73, -7.41, 11.24], [0.0, -14.57, 11.98], [0.0, -11.54, 13.46], [2.37, -10.02, 14.19], [-4.73, -7.75, 14.53], [0.0, -14.15, 14.86], [2.37, -12.63, 15.59], [2.37, -9.6, 17.07], [-4.73, -8.08, 17.81], [0.0, -14.49, 18.14], [2.37, -12.22, 18.47], [0.0, -10.69, 19.21], [-4.73, -7.67, 20.69], [0.0, -14.83, 21.42], [2.37, -12.55, 21.75], [-0.0, -10.28, 22.09], [2.37, -8.76, 22.82], [-0.0, -14.41, 24.3], [2.37, -12.89, 25.04], [0.0, -10.61, 25.31], [-0.01, -17.08, 25.67], [-4.73, -6.9, 26.23], [2.23, -12.21, 27.86], [-0.13, -10.78, 28.81], [0.02, -0.04, 28.98], [-4.93, -6.25, 28.99], [0.06, -13.32, 30.39], [5.21, -9.09, 43.85], [3.11, -9.89, 43.46], [2.07, -12.42, 42.78], [4.22, -11.52, 42.31], [3.43, -9.09, 41.32], [5.59, -8.16, 40.79], [4.56, -10.67, 40.11], [2.4, -11.61, 39.52], [5.22, -9.05, 38.64], [3.06, -9.99, 38.06], [2.05, -12.48, 37.36], [4.21, -11.53, 36.78], [3.4, -9.12, 35.93], [5.54, -8.2, 35.29], [4.56, -10.55, 34.59], [2.45, -11.49, 34.1], [5.18, -9.08, 32.87], [2.92, -9.83, 32.49], [2.44, -12.36, 31.96], [4.38, -11.23, 31.41], [-3.92, -5.37, 43.85], [1.08, -14.85, 43.46], [-7.06, -8.7, 42.78], [-4.91, -7.8, 42.31], [1.4, -14.05, 41.32], [-3.54, -4.44, 40.79], [-4.57, -6.95, 40.11], [0.37, -16.57, 39.52], [-3.91, -5.33, 38.64], [1.03, -14.95, 38.06], [0.02, -0.08, 37.36], [-4.92, -7.81, 36.78], [1.4, -14.08, 35.93], [-3.53, -4.47, 35.27], [-4.65, -6.96, 34.67], [0.33, -16.58, 34.11], [-4.2, -5.48, 33.11], [0.77, -14.88, 32.61], [-6.86, -8.73, 31.94], [-4.96, -7.57, 31.39], [1.15, -1.65, 43.85], [-0.95, -2.45, 43.46], [-1.99, -4.98, 42.78], [0.16, -4.08, 42.31], [-0.63, -1.65, 41.32], [-5.57, -9.4, 40.79], [0.5, -3.23, 40.11], [-1.66, -4.17, 39.52], [1.17, -1.61, 38.64], [-1.0, -2.55, 38.06], [-2.01, -5.04, 37.36], [0.15, -4.09, 36.78], [-0.65, -1.67, 35.89], [-5.56, -9.43, 35.33], [0.57, -3.19, 34.69], [-1.53, -3.97, 34.26], [1.24, -1.56, 33.21], [-0.79, -2.53, 32.6], [-2.3, -4.7, 32.26], [-0.22, -4.49, 31.54], [-0.88, -6.61, 43.85], [-2.98, -7.41, 43.46], [-4.02, -9.94, 42.78], [-1.87, -9.04, 42.31], [-2.65, -6.61, 41.32], [-0.5, -5.68, 40.79], [-1.52, -8.19, 40.11], [-3.68, -9.13, 39.52], [-0.86, -6.57, 38.64], [-3.02, -7.51, 38.06], [-4.04, -10.0, 37.36], [-1.88, -9.05, 36.78], [-2.68, -6.68, 35.87], [-0.54, -5.74, 35.32], [-1.47, -8.2, 34.53], [-3.68, -9.07, 34.04], [-0.87, -6.49, 33.02], [-3.03, -7.38, 32.63], [-4.16, -9.72, 31.78], [-1.9, -9.13, 32.02], [-2.91, -11.57, 43.85], [2.09, -3.69, 43.46], [1.05, -6.22, 42.78], [3.2, -5.32, 42.31], [-4.68, -11.57, 41.32], [-2.53, -10.64, 40.79], [3.55, -4.47, 40.11], [1.39, -5.41, 39.52], [-2.89, -11.53, 38.64], [2.05, -3.79, 38.06], [1.03, -6.28, 37.36], [3.2, -5.33, 36.78], [-4.67, -11.61, 35.94], [-2.55, -10.68, 35.26], [3.53, -4.44, 34.57], [1.33, -5.39, 34.08], [-3.06, -11.48, 32.98], [1.71, -3.68, 32.5], [1.2, -6.24, 31.88], [3.27, -5.17, 32.3], [2.16, -7.85, 43.85], [0.06, -8.65, 43.46], [-0.97, -11.18, 42.78], [1.17, -10.28, 42.31], [0.39, -7.85, 41.32], [2.54, -6.92, 40.79], [1.52, -9.43, 40.11], [-0.64, -10.37, 39.52], [2.18, -7.81, 38.64], [0.02, -8.75, 38.06], [-1.0, -11.24, 37.36], [1.17, -10.29, 36.78], [0.37, -7.89, 35.9], [2.56, -6.94, 35.33], [1.53, -9.41, 34.67], [-0.61, -10.38, 34.05], [2.16, -7.77, 33.21], [0.25, -8.9, 32.55], [-1.05, -11.21, 31.9], [1.08, -10.71, 31.4], [0.13, -12.81, 43.85], [-1.96, -13.61, 43.46], [4.1, -7.46, 42.78], [-0.86, -15.24, 42.31], [-1.64, -12.81, 41.32], [0.52, -11.88, 40.79], [-0.51, -14.39, 40.11], [4.43, -6.65, 39.52], [0.15, -12.77, 38.64], [-2.01, -13.71, 38.06], [4.08, -7.52, 37.36], [-0.86, -15.25, 36.78], [-1.66, -12.84, 35.89], [0.52, -11.9, 35.3], [-0.47, -14.37, 34.7], [4.5, -6.61, 34.07], [0.34, -12.68, 33.11], [-1.65, -13.76, 32.59], [3.88, -7.28, 31.85], [-1.03, -15.7, 31.44]], "relaxed_positions_A": [[-2.37, -6.66, 6.55], [-0.01, -5.14, 6.85], [4.73, -11.55, 7.41], [-0.0, -0.65, 7.49], [-0.0, -7.86, 8.36], [0.0, -4.83, 9.78], [-2.37, -3.29, 10.59], [0.0, -0.98, 10.84], [0.0, -7.41, 11.24], [-2.37, -5.89, 11.98], [4.73, -11.54, 13.46], [0.0, -1.34, 14.19], [0.0, -7.75, 14.53], [-2.37, -5.47, 14.86], [0.0, -3.95, 15.59], [0.0, -0.92, 17.07], [0.0, -8.08, 17.81], [-2.37, -5.81, 18.14], [0.0, -3.54, 18.47], [4.73, -10.69, 19.21], [0.0, -7.67, 20.69], [-2.37, -6.15, 21.42], [0.0, -3.87, 21.75], [4.73, -10.28, 22.09], [0.0, -0.08, 22.82], [-2.37, -5.73, 24.3], [0.0, -4.21, 25.04], [4.72, -10.63, 25.31], [-2.3, -8.36, 25.7], [0.07, -6.8, 26.39], [-0.0, -3.67, 27.93], [4.65, -10.87, 28.67], [-2.56, -8.5, 28.97], [-0.04, -6.34, 29.31], [-2.64, -4.95, 29.88], [2.36, -6.66, 6.55], [-2.37, -13.82, 6.85], [-4.74, -11.55, 7.41], [-2.37, -9.33, 7.49], [4.73, -7.86, 8.36], [-2.37, -13.51, 9.78], [2.37, -3.29, 10.59], [-2.37, -9.66, 10.84], [4.73, -7.41, 11.24], [2.37, -5.89, 11.98], [-4.73, -11.54, 13.46], [-2.37, -10.02, 14.19], [4.73, -7.75, 14.53], [2.37, -5.47, 14.86], [-2.37, -12.63, 15.59], [-2.37, -9.6, 17.07], [4.73, -8.08, 17.81], [2.37, -5.81, 18.14], [-2.37, -12.22, 18.47], [-4.73, -10.69, 19.21], [4.73, -7.67, 20.69], [2.37, -6.15, 21.42], [-2.37, -12.55, 21.75], [-4.73, -10.28, 22.09], [-2.37, -8.76, 22.82], [2.37, -5.73, 24.3], [-2.37, -12.89, 25.04], [-4.72, -10.63, 25.39], [2.36, -8.39, 25.73], [4.74, -6.91, 26.29], [-2.38, -12.35, 27.96], [-4.7, -10.79, 28.72], [2.33, -8.62, 29.65], [4.67, -6.4, 29.14], [2.28, -4.63, 29.93], [-0.01, -15.34, 6.55], [2.36, -13.82, 6.85], [-0.0, -11.55, 7.41], [2.36, -9.33, 7.49], [-4.74, -7.86, 8.36], [2.37, -13.51, 9.78], [-0.0, -11.97, 10.59], [2.37, -9.66, 10.84], [-4.73, -7.41, 11.24], [0.0, -14.57, 11.98], [0.0, -11.54, 13.46], [2.37, -10.02, 14.19], [-4.73, -7.75, 14.53], [0.0, -14.15, 14.86], [2.37, -12.63, 15.59], [2.37, -9.6, 17.07], [-4.73, -8.08, 17.81], [0.0, -14.49, 18.14], [2.37, -12.22, 18.47], [0.0, -10.69, 19.21], [-4.73, -7.67, 20.69], [0.0, -14.83, 21.42], [2.37, -12.55, 21.75], [0.0, -10.28, 22.09], [2.37, -8.76, 22.82], [0.0, -14.41, 24.3], [2.37, -12.89, 25.04], [0.02, -10.61, 25.31], [-0.01, -17.09, 25.65], [-4.73, -6.92, 26.21], [2.23, -12.24, 27.86], [-0.07, -10.74, 28.78], [-0.01, -0.07, 28.98], [-4.97, -6.29, 28.95], [0.08, -13.3, 30.44], [5.2, -9.08, 43.9], [3.1, -9.87, 43.51], [2.06, -12.41, 42.83], [4.21, -11.5, 42.36], [3.43, -9.08, 41.37], [5.58, -8.15, 40.83], [4.56, -10.66, 40.15], [2.4, -11.59, 39.56], [5.22, -9.03, 38.68], [3.05, -9.98, 38.11], [2.04, -12.46, 37.4], [4.2, -11.51, 36.83], [3.4, -9.1, 35.96], [5.53, -8.17, 35.33], [4.55, -10.53, 34.62], [2.43, -11.45, 34.16], [5.13, -9.09, 32.86], [2.89, -9.82, 32.5], [2.48, -12.34, 32.06], [4.37, -11.21, 31.42], [-3.93, -5.36, 43.9], [1.07, -14.83, 43.51], [-7.07, -8.69, 42.83], [-4.92, -7.78, 42.36], [1.4, -14.04, 41.37], [-3.55, -4.43, 40.83], [-4.57, -6.94, 40.15], [0.37, -16.55, 39.56], [-3.91, -5.31, 38.68], [1.03, -14.94, 38.11], [0.01, -0.06, 37.4], [-4.93, -7.79, 36.83], [1.42, -14.06, 35.96], [-3.5, -4.43, 35.28], [-4.65, -6.95, 34.69], [0.31, -16.59, 34.12], [-4.24, -5.65, 32.92], [0.7, -14.89, 32.62], [-6.92, -8.75, 31.97], [-5.03, -7.58, 31.4], [1.14, -1.64, 43.9], [-0.96, -2.43, 43.51], [-2.0, -4.97, 42.83], [0.15, -4.06, 42.36], [-0.63, -1.64, 41.37], [-5.58, -9.39, 40.83], [0.5, -3.22, 40.15], [-1.66, -4.15, 39.56], [1.16, -1.59, 38.68], [-1.0, -2.54, 38.11], [-2.02, -5.02, 37.4], [0.14, -4.07, 36.83], [-0.66, -1.64, 35.93], [-5.54, -9.41, 35.37], [0.57, -3.16, 34.73], [-1.51, -3.94, 34.29], [1.21, -1.54, 33.25], [-0.81, -2.53, 32.62], [-2.32, -4.71, 32.34], [-0.23, -4.47, 31.58], [-0.89, -6.6, 43.9], [-2.99, -7.39, 43.51], [-4.03, -9.93, 42.83], [-1.88, -9.02, 42.36], [-2.66, -6.6, 41.37], [-0.51, -5.67, 40.83], [-1.53, -8.18, 40.15], [-3.69, -9.11, 39.56], [-0.87, -6.55, 38.68], [-3.03, -7.5, 38.11], [-4.05, -9.98, 37.4], [-1.88, -9.03, 36.83], [-2.7, -6.66, 35.9], [-0.54, -5.71, 35.35], [-1.48, -8.19, 34.6], [-3.67, -9.07, 34.03], [-0.86, -6.53, 33.06], [-2.99, -7.47, 32.61], [-4.24, -9.72, 31.78], [-1.93, -9.23, 31.77], [-2.92, -11.56, 43.9], [2.09, -3.67, 43.51], [1.05, -6.21, 42.83], [3.19, -5.3, 42.36], [-4.69, -11.56, 41.37], [-2.54, -10.63, 40.83], [3.54, -4.46, 40.15], [1.38, -5.39, 39.56], [-2.9, -11.51, 38.68], [2.04, -3.78, 38.11], [1.03, -6.26, 37.4], [3.19, -5.31, 36.83], [-4.66, -11.6, 35.97], [-2.57, -10.65, 35.31], [3.52, -4.43, 34.6], [1.33, -5.36, 34.1], [-3.09, -11.43, 32.99], [1.7, -3.64, 32.51], [1.23, -6.2, 31.91], [3.31, -5.09, 32.3], [2.16, -7.84, 43.9], [0.06, -8.63, 43.51], [-0.98, -11.17, 42.83], [1.17, -10.26, 42.36], [0.38, -7.84, 41.37], [2.54, -6.91, 40.83], [1.51, -9.42, 40.15], [-0.65, -10.35, 39.56], [2.17, -7.79, 38.68], [0.01, -8.74, 38.11], [-1.0, -11.22, 37.4], [1.16, -10.27, 36.83], [0.36, -7.86, 35.95], [2.54, -6.92, 35.34], [1.5, -9.39, 34.7], [-0.64, -10.36, 34.11], [2.1, -7.78, 33.22], [0.17, -8.9, 32.59], [-1.05, -11.28, 32.06], [1.04, -10.71, 31.44], [0.13, -12.8, 43.9], [-1.97, -13.59, 43.51], [4.09, -7.45, 42.83], [-0.86, -15.22, 42.36], [-1.65, -12.8, 41.37], [0.51, -11.87, 40.83], [-0.52, -14.38, 40.15], [4.42, -6.63, 39.56], [0.14, -12.75, 38.68], [-2.02, -13.7, 38.11], [4.07, -7.5, 37.4], [-0.87, -15.23, 36.83], [-1.68, -12.84, 35.93], [0.5, -11.89, 35.36], [-0.47, -14.38, 34.74], [4.49, -6.58, 34.1], [0.36, -12.71, 33.18], [-1.62, -13.79, 32.58], [3.84, -7.24, 31.91], [-1.07, -15.73, 31.41]], "largest_force_eV_per_A": 0.064}, "notes_on_the_results": {"warnings": ["A negative barrier's size isn't reliable, since the edges were corrected after the charge had settled, and the k-mesh misses the band's extremum. It means that there is little or no barrier, and that the other is about the gap.", "The comparison with measurements had no search of the whole zone, and took every spin–orbit shift from r²SCAN, so it doesn't test how the edges of CaMg₂Bi₂ are found here."]}, "run_times": ["structure search with the learned potential PET-MAD and D3 (245 atoms): 422 s on 16 vCPUs (AMD EPYC).", "r²SCAN+rVV10 potentials and edges of a bulk crystal in our DFT code (5 atoms): 5 s on 16 vCPUs (AMD EPYC).", "HSE06 band edges of a bulk crystal in our DFT code (5 atoms): 15 s on 16 vCPUs (AMD EPYC).", "r²SCAN+rVV10 relaxation of a slab in our DFT code, 3 runs (105 to 245 atoms): 130 to 961 s each on 16 vCPUs (AMD EPYC).", "r²SCAN+rVV10 single point of a slab in our DFT code (245 atoms): 640 s on 60 vCPUs (AMD EPYC).", "r²SCAN+rVV10 single point of a slab in our DFT code, 2 runs (105 to 140 atoms): 193 to 318 s each on 16 vCPUs (AMD EPYC, Intel Xeon).", "HSE06 band edges of CaMg₂Bi₂, at listed points and over the zone, in our DFT code (5 atoms): 13 s on 16 vCPUs (AMD EPYC).", "HSE06 band edges of CaMg₂Bi₂ over the zone, without and with spin–orbit coupling, each started from r²SCAN, in our DFT code (5 atoms): 109 s on 16 vCPUs (Intel Xeon)."]}